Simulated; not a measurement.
{"formula": "AgPtF5", "space_group": "C2/c", "property": "Bader charges", "method": {"name": "r²SCAN, with Bader's analysis of the density", "program": "our DFT code", "known_error": "In our tests on over 100 crystals, our DFT code's and VASP's mean charges of an element differed by 0.01 e in the median, and by about 0.3 e at most, in perchlorates, where our DFT code's match a calculation with all the electrons."}, "notes": ["Sites are numbered by element in the order of the structure's list, and are given only where an element's atoms differ by 0.05 e or more.", "A Bader charge is not an oxidation state: in a salt it's usually smaller, and in an alloy it also counts how the atoms share the space.", "Our own script averages the atoms' charges, and gives any maximum of the density on a bond between two like atoms of a non-metal or metalloid to those atoms.", "The values leave out spin–orbit coupling.", "The remaining notes are on the crystal's structure and ground state.", "r²SCAN puts Cu's and Ag's filled d levels too high, so such a compound's gap is typically 1 to 2 eV too narrow, and can close."], "values": {"mean_charges_e": {"Ag": 0.89, "Pt": 2.0, "F": -0.58}, "charges_of_unlike_sites_e": {"F1": -0.51, "F2": -0.6, "F3": -0.6}, "mean_basin_volumes_Å3": {"Ag": 19.0, "Pt": 12.4, "F": 13.5}}, "structure": {"cell": {"a": 8.713, "b": 9.872, "c": 6.387, "beta": 126.97}, "sites": [["Ag", "4e", 0, 0.1294, 0.25], ["Pt", "4c", 0.25, 0.25, 0], ["F", "4e", 0, 0.66, 0.25], ["F", "8f", 0.1381, 0.0827, 0.0117], ["F", "8f", 0.2436, 0.3028, 0.2881]], "relaxed_in": "r²SCAN", "starting_structure": "a guess, made by putting other elements into another crystal's structure, and relaxing or resizing it with learned potentials"}, "ground_state": {"method": "r²SCAN", "program": "our DFT code", "energy_above_hull_meV_per_atom": 0, "magnetic_order": "none"}, "notes_on_the_results": {"notes": ["The basins leave out 10% of the cell, where the density is under 0.001 electrons per bohr³."]}, "run_times": {"this_property": ["Our DFT code, r²SCAN single point with Bader charges (14 atoms, 168 k-points): 26 s on 4 vCPUs (AMD EPYC)."]}}